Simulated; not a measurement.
{"formula": "Y3Cu6Ga5", "space_group": "Immm", "property": "orbital make-up of the electronic states", "method": {"name": "r²SCAN, with Löwdin's projections of the states", "program": "our DFT code", "known_error": "In our tests on 61 crystals, our DFT code and VASP agreed within 0.05 eV on a centre and 1 point on a share nine times in ten, but another choice of orbitals often changes a share by 10 to 60% of itself, and typically moves a centre by 0.1 eV, or by 0.3 for an early metal's d and 0.7 for a metal's p."}, "notes": ["Our DFT code projects the states on free atoms' orbitals, made orthogonal by Löwdin's method, and our own script averages over energy, so counts and shares are approximate.", "A shell's centre is the mean energy of the middle 80% of its filled states, over all its element's atoms, and its marks are the means around their 10% and 90% points. Its count includes its share of the bonds, so a formally empty shell has one too.", "Energies are from the Fermi level, and states are counted down to −12 eV, or −17 for Y 4d, Ga 4s and Ga 4p. A shell may have gaps between its marks, so its centre is a mean and needn't be a level. Weight in a distant band can pull a mark far out, and the centre too.", "Densities of states are of both spins, and are converged to about 5%, except beside narrow peaks and in dips. Those at the Fermi level are averaged over about 0.1 eV, so beside a steep edge they take in its tail.", "The rest of the states lies in shells that aren't named, such as most elements' outer s, or in no orbital, as between the atoms. Most metals' empty p shells aren't projected on, so their neighbours' counts and shares take in part of that weight.", "The d shell of Y is wide enough to take in part of the neighbours' states, so its weight in the filled states and at the Fermi level can be too high."], "structure": {"cell": {"a": 4.255, "b": 8.633, "c": 12.55}, "sites": [["Y", "2a", 0, 0, 0], ["Y", "4i", 0, 0, 0.3006], ["Cu", "4h", 0, 0.1866, 0.5], ["Cu", "8l", 0, 0.281, 0.1313], ["Ga", "2d", 0.5, 0, 0.5], ["Ga", "8l", 0, 0.3536, 0.3392]], "relaxed_in": "r²SCAN", "starting_structure": "a guess, made by putting other elements into another crystal's structure, and relaxing or resizing it with learned potentials"}, "values": {"filled_shells": {"Y 4d": {"electrons_per_atom": 2.2, "centre_eV": -2.59, "lower_mark_eV": -6.9, "upper_mark_eV": -0.3}, "Cu 3d": {"electrons_per_atom": 9.7, "centre_eV": -3.32, "lower_mark_eV": -4.1, "upper_mark_eV": -2.4}, "Ga 4s": {"electrons_per_atom": 1.2, "centre_eV": -6.9, "lower_mark_eV": -8.9, "upper_mark_eV": -2.2}, "Ga 4p": {"electrons_per_atom": 2.6, "centre_eV": -2.83, "lower_mark_eV": -6.2, "upper_mark_eV": -0.5}}, "states_at_the_fermi_level_per_eV_per_atom": 0.47, "mean_states_per_eV_per_atom_in_ranges_from_the_fermi_level": {"−1.5 to 0 eV": 0.48, "−0.3 to 0 eV": 0.46, "0 to 0.3 eV": 0.46, "0 to 1.5 eV": 0.32}, "shares_at_the_fermi_level_percent": {"Y 4d": 39, "Ga 4p": 36, "Cu 3d": 12, "Ga 4s": 4, "the rest": 9}, "states_at_the_fermi_level_per_eV_per_atom_of_its_element": {"Y 4d": 0.87, "Cu 3d": 0.13, "Ga 4s": 0.05, "Ga 4p": 0.47}}, "ground_state": {"method": "r²SCAN", "program": "our DFT code", "energy_above_hull_meV_per_atom": 10, "magnetic_order": "none"}, "notes_on_the_results": {"notes": ["Within 1.5 eV of the Fermi level the density of states, per eV and atom and averaged over about 0.1 eV, is highest (0.61) at −1.10 eV. Within 1.5 eV of the Fermi level it is lowest (0.19) at +1.20 eV."]}, "run_times": {"this_property": ["Our DFT code, r²SCAN single point with density of states (14 atoms, 9×9×9 k-mesh, 17×17×17 k-mesh for the density of states): 1.9 min on 16 vCPUs (AMD EPYC)."]}}